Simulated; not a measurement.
{"material": "Pm-3m SrTiO₃(100) on Fm-3m GeTe(100)", "family": "junctions of semiconductors and insulators", "design": {"substrate": "GeTe Fm-3m", "film": "SrTiO3", "fit": 1}, "method": "One abrupt interface between two stoichiometric slabs in vacuum, at 0 K, with the film strained to the substrate. Indices are on the axes of each space group's standard setting. Each crystal was relaxed beforehand in r²SCAN+rVV10 in VASP. The learned potential PET-MAD ranked its faces and endings, and with D3 chose the arrangement, and but for magnetic metals and some other magnets set the film's thinning and inner displacements and each slab's far face, which DFT holds as they are. r²SCAN+rVV10 in our DFT code (PAW, 480 eV, dipole correction) relaxed up to 6 Å on each side of the interface, and the same atoms of each slab alone, for up to three pairs of endings. The values are those of the pair with the highest work of separation less the cost of its two cuts, which is the potential's less what the bare slabs gain in DFT. Band edges are those of the unstrained bulk crystals in HSE06, plus any spin–orbit shift from r²SCAN in VASP, lined up by the atoms' potentials in each slab's middle, and followed to the interface along any field there.", "check_against_measurements": {"summary": "The valence offsets were compared with published measurements on 103 pairs, whatever face was measured, and the conduction offsets on 40, many of them derived from measured gaps. They were 0.91 and 0.93 eV off (root mean square). Half of the valence offsets were within 0.38 eV, but 19 missed by over 1 eV, and the worst by 3.9 eV. Sorted afterwards, those with a face that is said to be made neutral by a partly filled plane, or with a warning of a field, did no better than predicting no change, and those with a gap of over 6 eV were about 1.2 eV off. The work and the dipole are unchecked. About a fifth of the library was added after this comparison: most of its magnets, ordered alloys and semimetals, every crystal of over 24 atoms, and those with Pr, Nd or a noble gas.", "properties": {"valence offset": {"bar": "missed, with a mean error in a change of 0.92 eV, against a bar of 0.35 and 1.76 for predicting no change", "least_change_taken_as_resolved": "0.95 eV"}, "conduction offset": {"bar": "missed, with a mean error in a change of 0.70 eV, against a bar of 0.35 and 1.42 for predicting no change", "least_change_taken_as_resolved": "0.95 eV"}}}, "known_limit": "Our DFT code often warns that a k-mesh, which is shifted off Γ, lacks the crystal's symmetry. For 107 bulk crystals with that warning, the HSE06 gaps were within 0.1 eV of VASP's. Its effect on the slabs is untested.", "warnings": ["Spin–orbit coupling may close or invert GeTe's gap, which these edges don't allow for, so they may be out by a few tenths of an eV.", "Nothing tests how far the two crystals would react in time, or whether this interface could be grown. Other faces, endings or oxygen contents can give very different values."], "caution": "Some of these results are doubtful; see the notes after them.", "substrate": {"formula": "GeTe", "space_group": "Fm-3m", "lattice_lengths_A": [5.945, 5.945, 5.945], "face": "(100)", "cells_in_the_ending": 1, "outer_planes_before_relaxing": "GeTe, GeTe at 3.0 Å", "on_the_relaxed_bare_face": "each element's outermost atom lies at a depth of 0.0 Å for Te and 0.2 Å for Ge", "hse06_gap_eV": 0.28, "r2scan_rvv10_gap_without_spin_orbit_coupling_eV": 0.12, "spin_orbit_coupling_included": true, "bare_ionisation_energy_eV": 4.28, "bare_electron_affinity_eV": 4.0}, "film": {"formula": "SrTiO3", "space_group": "Pm-3m", "lattice_lengths_A": [3.902, 3.902, 3.902], "face": "(100)", "cells_in_the_ending": 1, "outer_planes_before_relaxing": "SrO, TiO₂ at 2.0 Å", "on_the_relaxed_bare_face": "each element's outermost atom lies at a depth of 0.0 Å for O, 0.2 Å for Sr and 2.0 Å for Ti", "note": "The lattice lengths are the unstrained crystal's, and the bare levels the strained film's.", "hse06_gap_eV": 3.34, "r2scan_rvv10_gap_without_spin_orbit_coupling_eV": 2.27, "spin_orbit_coupling_included": true, "bare_ionisation_energy_eV": 4.45, "bare_electron_affinity_eV": 1.11}, "fit": "5 cells of SrTiO₃(100) on 4 of GeTe(100), with [02-1] along [011], in 70.7 Å² and 189 atoms; the film is strained by −3.6% and −3.6% in the plane and +2.6% along its normal", "values": {"valence_offset_eV": -2.39, "conduction_offset_eV": 0.66, "work_of_separation_J_per_m2": 0.73, "shortest_distance_across_A": 1.82, "interface_dipole_eV": -2.23, "alignment": "straddling (type I), with the lower conduction edge in GeTe and the higher valence edge in GeTe"}, "standard_errors": {}, "definitions": {"valence_offset_eV": "The film's valence edge less the substrate's.", "conduction_offset_eV": "The film's conduction edge less the substrate's.", "work_of_separation_J_per_m2": "The energy to part the interface into two relaxed slabs, with the film still strained.", "shortest_distance_across_A": "The shortest distance between an atom of the substrate and one of the film.", "interface_dipole_eV": "How far joining raises the film's levels against the substrate's, from where a common vacuum level puts them."}, "search": ["the learned potential PET-MAD, with D3's dispersion, relaxed 32 placings of 2 pairs of endings, and has a work of separation of 0.77 J/m² for this one", "GeTe ends, before relaxing and in one cell of its face, in GeTe, GeTe at 3.0 Å", "SrTiO₃ ends, before relaxing and in one cell of its face, in SrO, TiO₂ at 2.0 Å"], "other_endings": ["in the same DFT with SrTiO₃ ending in TiO₂, SrO at 2.0 Å, which ranks 0.14 J/m² behind: valence offset −3.41 eV, conduction offset −0.35 eV, dipole −0.56 eV and work of separation 0.59 J/m², with a bare ionisation energy of 7.13 eV for SrTiO₃ and O–Ge nearest across (its joined cell's furthest atom, of O, moved 0.68 Å; less sure, for charge in r²SCAN's own bands)"], "bonding": "shortest distance across 1.82 Å (O–Ge, the film's atom first); contacts within 1.17 times their covalent radii and 0.7 Å of both atoms' shortest: O–Ge 1.4 per nm² at 1.82 Å, Sr–Ge 1.4 per nm² at 3.41 Å, Sr–Te 5.7 per nm² at 3.45–3.52 Å", "structure": {"cell_A": [[8.407, 0.0, 0.0], [0.0, 8.407, 0.0], [0.0, 0.0, 56.0]], "symbols": "Ge Te Ge Te Ge Te Ge Te Ge Te Ge Te Ge Te Ge Te Ge Te Ge Te Ge Te Ge Te Ge Te Ge Te Ge Te Ge Te Ge Te Ge Te Ge Te Ge Te Ge Te Ge Te Ge Te Ge Te Ge Te Ge Te Ge Te Ge Te Ge Te Ge Te Ge Te Ge Te Ti O O Sr O Ti O O Sr O Ti O O Sr O Ti O O Sr O Ti O O Sr O Ti O O Sr O Ti O O Sr O Ti O O Sr O Ti O O Sr O Ti O O Sr O Ti O O Sr O Ti O O Sr O Ti O O Sr O Ti O O Sr O Ti O O Sr O Ti O O Sr O Ti O O Sr O Ti O O Sr O Ti O O Sr O Ti O O Sr O Ti O O Sr O Ti O O Sr O Ti O O Sr O Ti O O Sr O Ti O O Sr O", "substrate_atoms": 64, "positions_from_the_learned_potential_A": [[2.1, 2.27, 7.19], [0.0, 8.29, 7.02], [8.4, 0.09, 9.85], [2.1, 2.0, 9.97], [2.1, 2.1, 12.99], [0.0, 0.0, 12.99], [0.0, 0.0, 15.96], [2.1, 2.1, 15.96], [2.1, 2.1, 18.94], [0.0, 0.0, 18.94], [0.0, 0.0, 21.91], [2.1, 2.1, 21.91], [2.15, 2.22, 24.93], [8.4, 8.3, 25.0], [0.01, 0.1, 27.69], [2.13, 1.99, 27.82], [2.1, 6.47, 7.19], [0.0, 4.08, 7.02], [8.4, 4.3, 9.85], [2.1, 6.2, 9.97], [2.1, 6.31, 12.99], [0.0, 4.2, 12.99], [0.0, 4.2, 15.96], [2.1, 6.31, 15.96], [2.1, 6.31, 18.94], [0.0, 4.2, 18.94], [0.0, 4.2, 21.91], [2.1, 6.31, 21.91], [2.12, 6.34, 24.96], [0.0, 4.12, 24.96], [0.02, 4.37, 27.7], [2.08, 6.22, 27.84], [6.31, 2.27, 7.19], [4.2, 8.29, 7.02], [4.2, 0.09, 9.85], [6.31, 2.0, 9.97], [6.31, 2.1, 12.99], [4.2, 0.0, 12.99], [4.2, 0.0, 15.96], [6.31, 2.1, 15.96], [6.31, 2.1, 18.94], [4.2, 0.0, 18.94], [4.2, 0.0, 21.91], [6.31, 2.1, 21.91], [6.26, 2.23, 24.96], [4.2, 8.31, 24.96], [4.21, 0.14, 27.69], [6.28, 2.0, 27.81], [6.31, 6.47, 7.19], [4.2, 4.08, 7.02], [4.2, 4.3, 9.85], [6.31, 6.2, 9.97], [6.31, 6.31, 12.99], [4.2, 4.2, 12.99], [4.2, 4.2, 15.96], [6.31, 6.31, 15.96], [6.31, 6.31, 18.94], [4.2, 4.2, 18.94], [4.2, 4.2, 21.91], [6.31, 6.31, 21.91], [6.26, 6.35, 24.99], [4.2, 4.13, 24.83], [4.22, 4.26, 28.42], [6.34, 6.2, 27.85], [4.25, 4.25, 48.86], [5.94, 5.09, 48.98], [3.41, 5.93, 48.98], [5.09, 6.77, 47.06], [4.25, 4.25, 46.98], [4.25, 4.25, 44.96], [5.94, 5.09, 44.99], [3.42, 5.93, 44.99], [5.09, 6.77, 42.99], [4.25, 4.25, 42.99], [4.25, 4.25, 40.99], [5.93, 5.09, 40.99], [3.41, 5.93, 40.99], [5.09, 6.77, 38.99], [4.25, 4.25, 38.99], [4.25, 4.25, 36.99], [5.93, 5.09, 36.99], [3.41, 5.93, 36.99], [5.12, 6.85, 35.02], [4.26, 4.24, 34.96], [4.25, 4.25, 33.16], [5.9, 5.06, 32.78], [3.44, 5.89, 32.81], [5.09, 6.78, 31.02], [4.23, 4.27, 30.25], [5.93, 0.88, 48.86], [7.62, 1.73, 48.98], [5.1, 2.57, 48.98], [6.78, 3.41, 47.06], [5.93, 0.88, 46.98], [5.93, 0.89, 44.96], [7.62, 1.72, 44.99], [5.1, 2.57, 44.99], [6.77, 3.41, 42.99], [5.93, 0.89, 42.99], [5.93, 0.89, 40.99], [7.61, 1.73, 40.99], [5.09, 2.57, 40.99], [6.77, 3.41, 38.99], [5.93, 0.89, 38.99], [5.93, 0.89, 36.99], [7.61, 1.73, 36.99], [5.09, 2.57, 36.99], [6.85, 3.38, 35.02], [5.91, 0.93, 35.01], [5.93, 0.88, 32.89], [7.61, 1.73, 33.03], [5.07, 2.61, 32.78], [6.78, 3.4, 31.0], [5.95, 0.81, 31.02], [0.89, 2.57, 48.86], [2.57, 3.41, 48.98], [0.05, 4.25, 48.98], [1.73, 5.09, 47.06], [0.89, 2.57, 46.98], [0.88, 2.57, 44.96], [2.57, 3.4, 44.99], [0.05, 4.25, 44.99], [1.73, 5.09, 42.99], [0.89, 2.57, 42.99], [0.89, 2.57, 40.99], [2.57, 3.41, 40.99], [0.05, 4.25, 40.99], [1.73, 5.09, 38.99], [0.89, 2.57, 38.99], [0.89, 2.57, 36.99], [2.57, 3.41, 36.99], [0.05, 4.25, 36.99], [1.65, 5.12, 35.02], [0.93, 2.59, 35.01], [0.88, 2.57, 32.89], [2.61, 3.43, 32.79], [0.05, 4.25, 33.05], [1.73, 5.09, 31.04], [0.81, 2.55, 31.02], [2.57, 7.61, 48.86], [4.26, 0.04, 48.98], [1.73, 0.88, 48.98], [3.41, 1.73, 47.06], [2.57, 7.61, 46.98], [2.57, 7.61, 44.96], [4.26, 0.04, 44.99], [1.73, 0.89, 44.99], [3.41, 1.73, 42.99], [2.57, 7.61, 42.99], [2.57, 7.61, 40.99], [4.25, 0.04, 40.99], [1.73, 0.89, 40.99], [3.41, 1.73, 38.99], [2.57, 7.61, 38.99], [2.57, 7.61, 36.99], [4.25, 0.04, 36.99], [1.73, 0.89, 36.99], [3.38, 1.65, 35.02], [2.59, 7.57, 35.01], [2.57, 7.62, 32.89], [4.25, 0.05, 33.04], [1.74, 0.89, 33.03], [3.41, 1.73, 31.03], [2.56, 7.69, 31.02], [7.62, 5.93, 48.86], [0.89, 6.77, 48.98], [6.78, 7.61, 48.98], [0.05, 0.04, 47.06], [7.62, 5.93, 46.98], [7.61, 5.93, 44.96], [0.89, 6.77, 44.99], [6.78, 7.61, 44.99], [0.05, 0.04, 42.99], [7.61, 5.93, 42.99], [7.61, 5.93, 40.99], [0.89, 6.77, 40.99], [6.77, 7.61, 40.99], [0.05, 0.04, 38.99], [7.61, 5.93, 38.99], [7.61, 5.93, 36.99], [0.89, 6.77, 36.99], [6.77, 7.61, 36.99], [0.05, 0.04, 34.98], [7.57, 5.91, 35.01], [7.61, 5.93, 32.89], [0.9, 6.76, 33.03], [6.76, 7.6, 33.02], [0.05, 0.04, 31.02], [7.7, 5.94, 31.02]], "relaxed_positions_A": [[2.1, 2.27, 7.19], [0.0, 8.29, 7.02], [8.4, 0.09, 9.85], [2.1, 2.0, 9.97], [2.1, 2.1, 12.99], [0.0, 0.0, 12.99], [0.0, 0.0, 15.96], [2.1, 2.1, 15.96], [2.1, 2.1, 18.94], [0.0, 0.0, 18.94], [0.0, 0.0, 21.91], [2.1, 2.1, 21.91], [2.15, 2.28, 24.95], [8.41, 8.39, 24.91], [0.0, 0.1, 27.63], [2.11, 2.08, 27.82], [2.1, 6.47, 7.19], [0.0, 4.08, 7.02], [8.4, 4.3, 9.85], [2.1, 6.2, 9.97], [2.1, 6.31, 12.99], [0.0, 4.2, 12.99], [0.0, 4.2, 15.96], [2.1, 6.31, 15.96], [2.1, 6.31, 18.94], [0.0, 4.2, 18.94], [0.0, 4.2, 21.91], [2.1, 6.31, 21.91], [2.13, 6.4, 24.97], [0.01, 4.22, 24.93], [0.01, 4.44, 27.66], [2.08, 6.31, 27.84], [6.31, 2.27, 7.19], [4.2, 8.29, 7.02], [4.2, 0.09, 9.85], [6.31, 2.0, 9.97], [6.31, 2.1, 12.99], [4.2, 0.0, 12.99], [4.2, 0.0, 15.96], [6.31, 2.1, 15.96], [6.31, 2.1, 18.94], [4.2, 0.0, 18.94], [4.2, 0.0, 21.91], [6.31, 2.1, 21.91], [6.27, 2.29, 24.97], [4.2, 8.42, 24.92], [4.2, 0.21, 27.65], [6.3, 2.08, 27.81], [6.31, 6.47, 7.19], [4.2, 4.08, 7.02], [4.2, 4.3, 9.85], [6.31, 6.2, 9.97], [6.31, 6.31, 12.99], [4.2, 4.2, 12.99], [4.2, 4.2, 15.96], [6.31, 6.31, 15.96], [6.31, 6.31, 18.94], [4.2, 4.2, 18.94], [4.2, 4.2, 21.91], [6.31, 6.31, 21.91], [6.26, 6.41, 24.99], [4.21, 4.21, 24.81], [4.22, 4.26, 28.43], [6.34, 6.3, 27.83], [4.25, 4.25, 48.88], [5.93, 5.09, 49.0], [3.41, 5.93, 49.01], [5.09, 6.77, 47.08], [4.25, 4.25, 47.0], [4.24, 4.25, 44.99], [5.93, 5.09, 45.01], [3.41, 5.93, 45.01], [5.09, 6.77, 43.02], [4.25, 4.25, 43.02], [4.25, 4.25, 41.01], [5.93, 5.09, 41.01], [3.41, 5.93, 41.01], [5.09, 6.77, 39.01], [4.25, 4.25, 39.01], [4.25, 4.25, 37.01], [5.93, 5.09, 37.01], [3.41, 5.93, 37.01], [5.12, 6.85, 35.03], [4.25, 4.25, 34.98], [4.25, 4.25, 33.18], [5.89, 5.06, 32.81], [3.44, 5.89, 32.82], [5.09, 6.78, 31.03], [4.23, 4.27, 30.25], [5.93, 0.89, 48.88], [7.61, 1.73, 49.0], [5.09, 2.57, 49.01], [6.77, 3.41, 47.08], [5.93, 0.89, 47.0], [5.93, 0.89, 44.99], [7.62, 1.72, 45.01], [5.09, 2.57, 45.01], [6.77, 3.41, 43.02], [5.93, 0.89, 43.02], [5.93, 0.89, 41.01], [7.61, 1.73, 41.01], [5.09, 2.57, 41.01], [6.77, 3.41, 39.01], [5.93, 0.89, 39.01], [5.93, 0.89, 37.01], [7.61, 1.73, 37.01], [5.09, 2.57, 37.01], [6.85, 3.38, 35.04], [5.91, 0.93, 35.03], [5.93, 0.89, 32.91], [7.6, 1.74, 33.04], [5.07, 2.61, 32.8], [6.78, 3.4, 31.03], [5.94, 0.81, 31.03], [0.89, 2.57, 48.88], [2.57, 3.41, 49.0], [0.05, 4.25, 49.01], [1.73, 5.09, 47.08], [0.89, 2.57, 47.0], [0.88, 2.57, 44.99], [2.57, 3.41, 45.01], [0.05, 4.25, 45.01], [1.73, 5.09, 43.02], [0.89, 2.57, 43.02], [0.89, 2.57, 41.01], [2.57, 3.41, 41.01], [0.05, 4.25, 41.01], [1.73, 5.09, 39.01], [0.89, 2.57, 39.01], [0.89, 2.57, 37.01], [2.57, 3.41, 37.01], [0.05, 4.25, 37.01], [1.65, 5.12, 35.03], [0.93, 2.59, 35.03], [0.88, 2.57, 32.91], [2.61, 3.43, 32.82], [0.05, 4.25, 33.07], [1.72, 5.1, 31.05], [0.8, 2.56, 31.04], [2.57, 7.61, 48.88], [4.25, 0.05, 49.0], [1.73, 0.89, 49.01], [3.41, 1.73, 47.08], [2.57, 7.61, 47.0], [2.56, 7.61, 44.99], [4.25, 0.04, 45.01], [1.73, 0.89, 45.01], [3.41, 1.73, 43.02], [2.57, 7.61, 43.02], [2.57, 7.61, 41.01], [4.25, 0.05, 41.01], [1.73, 0.89, 41.01], [3.41, 1.73, 39.01], [2.57, 7.61, 39.01], [2.57, 7.61, 37.01], [4.25, 0.05, 37.01], [1.73, 0.89, 37.01], [3.38, 1.65, 35.04], [2.59, 7.57, 35.03], [2.57, 7.62, 32.91], [4.25, 0.05, 33.07], [1.73, 0.9, 33.04], [3.4, 1.72, 31.05], [2.56, 7.7, 31.04], [7.61, 5.93, 48.88], [0.89, 6.77, 49.0], [6.77, 7.61, 49.01], [0.05, 0.05, 47.08], [7.61, 5.93, 47.0], [7.61, 5.93, 44.99], [0.89, 6.77, 45.01], [6.78, 7.61, 45.01], [0.05, 0.05, 43.02], [7.61, 5.93, 43.02], [7.61, 5.93, 41.01], [0.89, 6.77, 41.01], [6.77, 7.61, 41.01], [0.05, 0.05, 39.01], [7.61, 5.93, 39.01], [7.61, 5.93, 37.01], [0.89, 6.77, 37.01], [6.77, 7.61, 37.01], [0.04, 0.05, 34.99], [7.56, 5.91, 35.03], [7.61, 5.93, 32.91], [0.89, 6.77, 33.04], [6.76, 7.61, 33.04], [0.05, 0.04, 31.04], [7.69, 5.93, 31.03]], "largest_force_eV_per_A": 0.015}, "notes_on_the_results": {"warnings": ["The slab of SrTiO₃ carries a field, by which its levels are put 0.18 eV lower at the interface than in its middle. The values are less sure for that.", "In the slab of SrTiO₃, the elements' potentials have shifted from the bulk's by amounts that differ by 0.44 eV, and their mean places its edges.", "Alone, the slab of SrTiO₃ has states deep in its gap, as a face that isn't fully reconstructed does. Its bare levels, the dipole and the work may therefore be far from a real surface's, and so may the line-up where the crystals hardly bond.", "The crystals have begun to react or mix, and the values include that. These atoms have lost at least half of their shortest bonds to their own crystal, and are bonded to the other: 1 O of SrTiO₃ (from Ti to Ge)."]}, "run_times": ["structure search with the learned potential PET-MAD and D3 (189 atoms): 348 s on 16 vCPUs (AMD EPYC).", "r²SCAN+rVV10 potentials and edges of a bulk crystal in our DFT code, 2 runs (2 to 5 atoms): 3 to 4 s each on 16 vCPUs (AMD EPYC).", "HSE06 band edges of a bulk crystal in our DFT code, 2 runs (2 to 5 atoms): 5 s each on 16 vCPUs (AMD EPYC, Intel Xeon).", "r²SCAN+rVV10 relaxation of a slab in our DFT code, 5 runs (64 to 189 atoms): 43 to 1,735 s each on 16 vCPUs (AMD EPYC, Intel Xeon).", "r²SCAN+rVV10 single point of a slab in our DFT code, 2 runs (189 atoms): 418 to 448 s each on 60 vCPUs (Intel Xeon).", "r²SCAN+rVV10 single point of a slab in our DFT code, 3 runs (64 to 125 atoms): 123 to 151 s each on 16 vCPUs (AMD EPYC, Intel Xeon)."]}